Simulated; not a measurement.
{"formula": "Zr9Ta4Pt", "space_group": "P6_3/mmc", "property": "orbital make-up of the electronic states", "method": {"name": "r²SCAN, with Löwdin's projections of the states", "program": "our DFT code", "known_error": "In our tests on 61 crystals, our DFT code and VASP agreed within 0.05 eV on a centre and 1 point on a share nine times in ten, but another choice of orbitals often changes a share by 10 to 60% of itself, and typically moves a centre by 0.1 eV, or by 0.3 for an early metal's d and 0.7 for a metal's p."}, "notes": ["Our DFT code projects the states on free atoms' orbitals, made orthogonal by Löwdin's method, and our own script averages over energy, so counts and shares are approximate.", "A shell's centre is the mean energy of the middle 80% of its filled states, over all its element's atoms, and its marks are the means around their 10% and 90% points. Its count includes its share of the bonds, so a formally empty shell has one too.", "Energies are from the Fermi level, and states are counted down to −12 eV, or −17 for Zr 4d and Ta 5d. A shell may have gaps between its marks, so its centre is a mean and needn't be a level. Weight in a distant band can pull a mark far out, and the centre too.", "Densities of states are of both spins, and are converged to about 5%, except beside narrow peaks and in dips. Those at the Fermi level are averaged over about 0.1 eV, so beside a steep edge they take in its tail.", "The rest of the states lies in shells that aren't named, such as most elements' outer s, or in no orbital, as between the atoms. Most metals' empty p shells aren't projected on, so their neighbours' counts and shares take in part of that weight.", "These states are calculated without spin–orbit coupling, which would split Pt 5d and Ta 5d."], "structure": {"cell": {"a": 8.988, "c": 8.706}, "sites": [["Zr", "6h", 0.5441, 0.0882, 0.25], ["Zr", "12k", 0.1976, 0.3952, 0.0564], ["Ta", "2a", 0, 0, 0], ["Ta", "6h", 0.8867, 0.7734, 0.25], ["Pt", "2c", "1/3", "2/3", 0.25]], "relaxed_in": "r²SCAN", "starting_structure": "a guess, made by putting other elements into another crystal's structure, and relaxing or resizing it with learned potentials"}, "values": {"filled_shells": {"Zr 4d": {"electrons_per_atom": 3.0, "centre_eV": -1.35, "lower_mark_eV": -3.6, "upper_mark_eV": -0.3}, "Ta 5d": {"electrons_per_atom": 4.1, "centre_eV": -1.46, "lower_mark_eV": -3.1, "upper_mark_eV": -0.3}, "Pt 5d": {"electrons_per_atom": 8.8, "centre_eV": -4.49, "lower_mark_eV": -4.6, "upper_mark_eV": -3.3}}, "states_at_the_fermi_level_per_eV_per_atom": 1.13, "mean_states_per_eV_per_atom_in_ranges_from_the_fermi_level": {"−1.5 to 0 eV": 1.46, "−0.3 to 0 eV": 1.28, "0 to 0.3 eV": 1.07, "0 to 1.5 eV": 0.92}, "shares_at_the_fermi_level_percent": {"Zr 4d": 59, "Ta 5d": 24, "Pt 5d": 2, "the rest": 15}, "states_at_the_fermi_level_per_eV_per_atom_of_its_element": {"Zr 4d": 1.04, "Ta 5d": 0.93, "Pt 5d": 0.3}}, "ground_state": {"method": "r²SCAN", "program": "our DFT code", "energy_above_hull_meV_per_atom": 26, "magnetic_order": "none"}, "notes_on_the_results": {"notes": ["Within 1.5 eV of the Fermi level the density of states, per eV and atom and averaged over about 0.1 eV, is highest (2.17) at −0.90 eV. It stays above half of that from −1.33 to +0.13 eV. Within 1.5 eV of the Fermi level it is lowest (0.62) at the lower end of that range."]}, "run_times": {"this_property": ["Our DFT code, r²SCAN single point with density of states (28 atoms, 100 k-points, 648-point k-mesh for the density of states): 1.9 min on 16 vCPUs (Intel Xeon)."]}}